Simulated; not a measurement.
{"property": "binding of a point defect to a dislocation", "host": "Ru", "host_structure": "hcp", "dislocation": "prismatic ⟨a⟩ edge dislocation", "burgers_vector": "1/3⟨11-20⟩, 2.69 Å long", "line": "[0001]", "glide_plane": "{1-100}", "defect": "Cu in place of Ru", "series": ["Substitutes for Ru, and its vacancy, at the prismatic ⟨a⟩ edge dislocation in Ru, by defect", "Cu in place of Ru at the dislocations of Ru, by dislocation", "Substitutional Cu at the prismatic ⟨a⟩ edge dislocation in hcp elements, by host"], "definition": "The defect's energy in the perfect crystal less that at its best place found at the core, each over the same cell without it, so that a positive value means attraction. The defect is defined by the atoms added and removed, and may take any shape.", "cell": "A periodic cell of 648 atoms, 8.5 Å long along the line, has two straight dislocations of opposite sign. Each lies 21 Å from the nearest other, and the cell was strained to cancel its mean normal stresses across the line, which leaves shear stresses of up to 0.3 GPa. Like dislocations repeat every 37 Å on a glide plane, which makes a split or spread core narrower than a lone one. One dislocation takes the defect.", "method": "Plane-wave PAW DFT in our DFT code, at 0 K, with no vibrations or spin–orbit coupling. Every run has a cutoff of 330 eV (the middle of its fade, and below the program's default for many elements), with our DFT code's larger frozen core for Ru, and Gaussian smearing of 0.25 eV. PBEsol relaxed the structures, at its own lattice. The values in r²SCAN and RPBE are single points on those, scaled to each one's own volume. Each supercell's energy follows our DFT code's search for lower electronic states, magnetic ones included. The reference is a perfect supercell of 256 atoms with the same length along the line. Forces are under 0.02 eV/Å, with the atoms over 11 Å across the line from the defect held, on a 1×1×2 k-mesh that is shifted by a quarter step. Half-shifted meshes of 2×2×7 and 3×3×7 in the two cells, run from the same moments with no new search, change PBEsol's binding by +0.04 eV, which is added to each method's value. They also decide between places within 0.08 eV.", "search": "At the core the learned potential PET-MAD made 47 relaxations, from unlike sites and from random leaps. DFT relaxed 6 structures: the lowest of those and some sites picked for their strain or bonding. The perfect crystal was searched likewise, with 1 in DFT.", "known_errors": "This kind of calculation narrowly missed its check against measurements. r²SCAN gave 9 of 13 bindings within a factor of 1.5 (median error 18%), while H in Al, N in Fe, O in Ta and Ag in Al were 36 to 70% too weak. Differences between like cases had 13 of 16 signs right, but a median error of 53%, where 50% was allowed. That covers only the hosts Al, Fe, Ni, Cu, Ag, Ta and W. In a test with embedded-atom potentials, this cell bound a vacancy 27% more strongly in Mg and 57% more strongly in Zr than a cell over twice as wide. In 5 DFT repeats, a line at least half as long again changed the binding by 0.015 eV (3%) on average. In 11 random cases, a search twice as wide and from another seed changed none by over 0.03 eV (3%). On nine bindings in Al, Cu, Mo and W, eight of them in smaller cells, r²SCAN in VASP differed by 0.012 eV (2%) on average, and by at most 0.035 eV (9%). On 27 in Al, Nb and Ta it differed by 0.029 eV (4%) on average, and most for Fe, whose moments differed too: by 0.12 eV (14%) in Ta, and by 0.23 eV in Nb, where our DFT code found no binding. In 58 tests of r²SCAN, PBEsol and RPBE on small cells, these settings gave forces within 0.5% of those at 600 eV with the default cores.", "binding_energy_eV": {"PBEsol": 0.86, "r²SCAN": 0.81, "RPBE": 0.74}, "agreement": "All find attraction. They span 0.12 eV, or 15% of their mean size.", "by_place": {"about": "PBEsol's binding at each unlike place that it relaxed, on the relaxations' mesh, plus the finer meshes' change of the best place's binding. So the other rows can be 0.1 eV off.", "columns": ["x from the core's middle (Å)", "y", "the clean site's volume (% over the crystal's)", "nearest atoms", "binding (eV)"], "rows": [[0.4, -0.6, 3.6, "9 Ru at 2.39–2.62 Å", 0.86], [-1.0, 1.3, 21.2, "12 Ru at 2.60–3.24 Å", 0.64], [0.6, 2.0, 11.1, "9 Ru at 2.46–2.81 Å", 0.57], [-0.8, -2.8, -4.6, "12 Ru at 2.52–2.72 Å", 0.56], [0.5, -3.7, -5.0, "12 Ru at 2.55–2.66 Å", 0.37], [16.1, 0.2, 0.0, "12 Ru at 2.64–2.70 Å", 0.0, "between the dislocations"]]}, "structures_in_PBEsol": {"about": "Of the main states. Atoms are given in Å from the guest, with z along the line, and at the core y normal to {1-100}. The crystal's nearest neighbours are 2.66 Å apart. A Löwdin charge depends on its basis, and suits only a comparison of the two places.", "clean_core": {"atoms_unlike_the_crystal's_by_common_neighbour_analysis_in_4.25_ang_of_line": {"bcc": 1, "other": 9}}, "at_the_core": {"ang_from_the_core's_middle": 0.7, "side": "the extra half-plane's (compressed)", "clean_site's_Voronoi_volume_percent_over_the_crystal's": 3.6, "nearest_atoms": "9 Ru at 2.39–2.62 Å", "ang_off_its_site": 0.16, "host_atoms_that_moved_over_0.3_bonds": 0, "Lowdin_charge_e": 0.58, "moment_added_to_the_cell_muB": 0.0, "atoms": ["Cu 0.00 0.00 0.00", "Ru -2.39 0.12 0.00", "Ru 2.41 0.16 0.00", "Ru 0.21 2.47 0.00", "Ru 1.24 -0.75 -2.15", "Ru 1.24 -0.75 2.15", "Ru -1.22 -0.80 -2.15", "Ru -1.22 -0.80 2.15", "Ru -1.23 -2.31 0.00", "Ru 1.30 -2.28 0.00", "Ru -1.53 1.76 2.15", "Ru -1.53 1.76 -2.15", "Ru 1.87 1.75 2.12", "Ru 1.87 1.75 -2.12", "Ru 0.04 -3.10 -2.13", "Ru 0.04 -3.10 2.13", "Ru -2.99 2.57 0.00"]}, "in_the_perfect_crystal": {"nearest_atoms": "12 Ru at 2.63–2.70 Å", "ang_off_its_site": 0.0, "host_atoms_that_moved_over_0.3_bonds": 0, "Lowdin_charge_e": 0.6, "moment_added_to_the_cell_muB": 0.0, "atoms": ["Cu 0.00 0.00 0.00", "Ru -1.33 -0.77 -2.14", "Ru -1.33 -0.77 2.14", "Ru 0.00 1.54 2.14", "Ru 1.34 -0.77 2.14", "Ru 1.34 -0.77 -2.14", "Ru 0.00 1.55 -2.14", "Ru 1.34 -2.33 0.00", "Ru -1.35 2.33 0.00", "Ru 2.69 0.00 0.00", "Ru 1.35 2.33 0.00", "Ru -1.35 -2.34 0.00", "Ru -2.70 0.00 0.00", "Ru 0.00 -3.10 2.13", "Ru -2.69 1.55 2.13", "Ru -2.69 1.55 -2.13", "Ru 0.00 -3.10 -2.13", "Ru 2.69 1.56 2.13", "Ru 2.69 1.55 -2.13"]}}, "run_times": ["PBEsol relaxation of the host alone in the dipole's cell, with a search for lower electronic states, in our DFT code (648 atoms): 195 s on one H200.", "a search of a defect's sites and shapes, with the learned potential PET-MAD, 2 runs (256 to 648 atoms): 70 to 168 s each on 16 vCPUs (AMD EPYC, Intel Xeon).", "PBEsol relaxation of the defect in the dipole's cell, with a search for lower electronic states, in our DFT code, 4 runs (648 atoms): 147 to 160 s each on one H200.", "PBEsol relaxation of the defect in the dipole's cell, with a search for lower electronic states, in our DFT code, 2 runs (648 atoms): 151 to 163 s each on one H100.", "PBEsol single point of the host alone in the dipole's cell, on a finer mesh, in our DFT code (648 atoms): 81 s on one H200.", "PBEsol single point of the defect in the dipole's cell, on a finer mesh, in our DFT code (648 atoms): 82 s on one H200.", "r²SCAN single point of the defect in the dipole's cell, with a search for lower electronic states, in our DFT code (648 atoms): 274 s on one H200.", "r²SCAN single point of the host alone in the dipole's cell, with a search for lower electronic states, in our DFT code (648 atoms): 259 s on one H200.", "RPBE single point of the defect in the dipole's cell, with a search for lower electronic states, in our DFT code (648 atoms): 146 s on one H200.", "RPBE single point of the host alone in the dipole's cell, with a search for lower electronic states, in our DFT code (648 atoms): 136 s on one H200.", "PBEsol relaxation of the host alone in the perfect supercell, with a search for lower electronic states, in our DFT code (256 atoms): 602 s on 16 vCPUs (AMD EPYC).", "PBEsol relaxation of the defect in the perfect supercell, with a search for lower electronic states, in our DFT code (256 atoms): 598 s on 16 vCPUs (AMD EPYC).", "PBEsol single point of the host alone in the perfect supercell, on a finer mesh, in our DFT code (256 atoms): 25 s on one H200.", "PBEsol single point of the defect in the perfect supercell, on a finer mesh, in our DFT code (256 atoms): 33 s on one H100.", "r²SCAN single point of the defect in the perfect supercell, with a search for lower electronic states, in our DFT code (256 atoms): 1,048 s on 16 vCPUs (AMD EPYC).", "r²SCAN single point of the host alone in the perfect supercell, with a search for lower electronic states, in our DFT code (256 atoms): 907 s on 16 vCPUs (AMD EPYC).", "RPBE single point of the defect in the perfect supercell, with a search for lower electronic states, in our DFT code (256 atoms): 559 s on 16 vCPUs (AMD EPYC).", "RPBE single point of the host alone in the perfect supercell, with a search for lower electronic states, in our DFT code (256 atoms): 582 s on 16 vCPUs (AMD EPYC)."]}